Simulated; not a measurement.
{"subject": "Diffusion of the Sc vacancy along the coincidence interface of Al3Sc(111) with Ru(0001)", "series": ["Vacancies, alone or with a guest, diffusing along the coincidence interface of Al3Sc(111) with Ru(0001), in which the moving element changes", "Diffusion of the Sc vacancy along interfaces of Al3Sc (L12), in which the liner or cap changes"], "method": "Plane-wave PAW r²SCAN, at a cutoff of 450 eV, with no spin–orbit coupling, zero-point energy, tunnelling or entropy. The periodic cell has 124 sites and one defect, 10.0 Å from its images. Its size is fixed, as are the atoms at its second interface, 14.1 Å away through the Al3Sc and 8.4 Å on the other side. The perfect crystal's cell has 108 sites, and meshes that are about as dense. A learned potential proposed the defect's forms and the hops between them, some of several atoms at once, from 4.5 Å into the Al3Sc, where heights are negative, to 1.0 Å beyond the interface. An optimiser of ours then relaxed on r²SCAN's forces the forms that might be lowest, and the forms and saddles of the lowest routes, aiming at 0.03 eV/Å, on 4 k-points and with a Gaussian smearing of 0.25 eV. Those runs had no spin. For some lesser hop it found only a path that stays under the route's top, and no saddle. Hops in which atoms pass from site to site in a ring round the cell, or that take an antisite about half its width from the rest of the defect, were left out. Each relaxed hop was traced from end to end, in steps that move no atom by more than about 1 Å, so a short one may have no points but its ends and its top. No frequencies were calculated. Each energy is a single point on 27 k-points, with a search for lower electronic states, extrapolated from a smearing of 0.15 eV. There the program solves a few k-points and interpolates to the rest, and the search's trials take a coarser mesh. The other methods are such single points on r²SCAN's deciding structures, on 27 k-points, scaled to their own volume of Al3Sc: PBEsol (360 eV, lengths × 0.9961) and RPBE (360 eV, lengths × 1.0128). Lengths, charges and moments are r²SCAN's. A route is a chain of hops that carries the defect on without end, at least partly along the named direction, and its migration barrier is its highest point over that defect's lowest form. Either element could hop into the vacancy, making antisites near it (up to three in the search's starts), so the defect is any such group that lacks one Sc atom, and it travels whole. Routes that need a second vacancy are left out. The clean interface has the crystal's composition, and a strongly bound defect may mean that a real one doesn't. Each migration barrier counts from the lowest state in its own cell, so where the interface binds the mover it can have a higher one than the crystal and still carry more.", "known_errors": "In random cases without a gap, a second search, twice as hard and on another potential, changed the easiest direction's value by 0.03 eV on average (2% of the mean value), and by over 0.1 eV in 4 of 32, and the other direction's by 0.02 eV on average (1% of the mean value), and by over 0.1 eV in 3 of 32. In tests, mostly of metals' grain boundaries, a new search in a cell of about twice the area changed the easiest direction's value by 0.15 eV on average (8% of the mean value), and by over 0.1 eV in 7 of 12, and the other direction's by 0.13 eV on average (6% of the mean value), and by over 0.1 eV in 3 of 11. One ordered boundary or interface at 0 K isn't a real one, which is more disordered and has many routes. ", "lab_check": "This sort missed its lab check, of activation energies along wires' interfaces. Differences between liners or caps were off by 0.39 eV, or 128% of their measured size. Real liners and caps are often amorphous, and ours are crystals.", "clean_interface": {"method": "r²SCAN", "surface_cells_of_wire_and_partner": [3, 13], "angle_between_their_shortest_lattice_vectors_deg": 16.1, "wire_strain_percent": 0, "partner_principal_strains_percent": [2.7, 2.7], "wire_thickness_A": 14.1, "partner_thickness_A": 8.5, "wire_atoms_in_a_full_layer": 12, "wire_atoms_added_at_the_interface": 0, "wires_outer_layers": [{"atoms": 12, "spacing_from_the_partners_first_layer_A": 2.17}], "pairs_across_the_interface": {"Al-Ru": {"shortest_A": 2.42, "within_3.2_A": {"pairs_per_nm2": 31.1, "mean_A": 2.71}}, "Sc-Ru": {"shortest_A": 2.45, "within_3.79_A": {"pairs_per_nm2": 15.0, "mean_A": 3.11}}}, "work_of_separation_J_m2": 3.97, "work_of_parting_one_layer_within_the_wire_J_m2": 2.54, "found_by": "learned potentials' searches over translations and the number of the wire's formula units, with the lowest forms relaxed in r²SCAN. The orientation and termination were chosen, and the interface was kept sharp."}, "in_the_perfect_crystal": [{"defect": "the Sc vacancy", "searched": {"PET-MAD": {"starts": 95, "forms": 62, "paths": 66}, "r²SCAN": {"forms": 9, "paths": 3}}, "forms": [{"form": "A", "emptiest_Sc_site_before_it_was_emptied": {"neighbours_A": {"Al": [2.89, 2.89, 2.89, 2.89, 2.89, 2.89, 2.89, 2.89, 2.89, 2.89, 2.89, 2.89]}, "next_atom_beyond_those_A": 4.09, "Voronoi_volume_A3": 17.1}, "nearest_atom_to_that_site_now_A": 2.82, "over_the_lowest_form_eV": {"r²SCAN": 0.0}}, {"form": "B", "antisites": ["Al on Sc, 2.9 Å from the empty site"], "element_of_the_empty_site": "Al", "emptiest_Al_site_before_it_was_emptied": {"neighbours_A": {"Al": [2.89, 2.89, 2.89, 2.89, 2.89, 2.89, 2.89, 2.89], "Sc": [2.89, 2.89, 2.89, 2.89]}, "next_atom_beyond_those_A": 4.09, "Voronoi_volume_A3": 17.1}, "nearest_atom_to_that_site_now_A": 2.63, "over_the_lowest_form_eV": {"r²SCAN": 1.62}}, {"form": "C", "antisites": ["Al on Sc, 5.0 Å from the empty site"], "element_of_the_empty_site": "Al", "emptiest_Al_site_before_it_was_emptied": {"neighbours_A": {"Al": [2.89, 2.89, 2.89, 2.89, 2.89, 2.89, 2.89, 2.89], "Sc": [2.89, 2.89, 2.89, 2.89]}, "next_atom_beyond_those_A": 4.09, "Voronoi_volume_A3": 17.1}, "nearest_atom_to_that_site_now_A": 2.86, "over_the_lowest_form_eV": {"r²SCAN": 1.8}}, {"form": "D", "antisites": ["Al on Sc, 4.1 Å from the empty site", "Sc on Al, 2.9 Å from the empty site"], "element_of_the_empty_site": "Sc", "emptiest_Sc_site_before_it_was_emptied": {"neighbours_A": {"Al": [2.89, 2.89, 2.89, 2.89, 2.89, 2.89, 2.89, 2.89, 2.89, 2.89, 2.89, 2.89]}, "next_atom_beyond_those_A": 4.09, "Voronoi_volume_A3": 17.1}, "nearest_atom_to_that_site_now_A": 2.64, "over_the_lowest_form_eV": {"r²SCAN": 2.86}}, {"form": "E", "antisites": ["Al on Sc, 4.1 Å from the empty site", "Sc on Al, 5.0 Å from the empty site"], "element_of_the_empty_site": "Sc", "emptiest_Sc_site_before_it_was_emptied": {"neighbours_A": {"Al": [2.89, 2.89, 2.89, 2.89, 2.89, 2.89, 2.89, 2.89, 2.89, 2.89, 2.89, 2.89]}, "next_atom_beyond_those_A": 4.09, "Voronoi_volume_A3": 17.1}, "nearest_atom_to_that_site_now_A": 2.8, "over_the_lowest_form_eV": {"r²SCAN": 2.98}}, {"form": "F", "antisites": ["Al on Sc, 5.8 Å from the empty site", "Sc on Al, 2.9 Å from the empty site"], "element_of_the_empty_site": "Sc", "emptiest_Sc_site_before_it_was_emptied": {"neighbours_A": {"Al": [2.89, 2.89, 2.89, 2.89, 2.89, 2.89, 2.89, 2.89, 2.89, 2.89, 2.89, 2.89]}, "next_atom_beyond_those_A": 4.09, "Voronoi_volume_A3": 17.1}, "nearest_atom_to_that_site_now_A": 2.76, "over_the_lowest_form_eV": {"r²SCAN": 3.02}}, {"form": "G", "antisites": ["Al on Sc, 5.8 Å from the empty site", "Sc on Al, 5.0 Å from the empty site"], "element_of_the_empty_site": "Sc", "emptiest_Sc_site_before_it_was_emptied": {"neighbours_A": {"Al": [2.89, 2.89, 2.89, 2.89, 2.89, 2.89, 2.89, 2.89, 2.89, 2.89, 2.89, 2.89]}, "next_atom_beyond_those_A": 4.09, "Voronoi_volume_A3": 17.1}, "nearest_atom_to_that_site_now_A": 2.8, "over_the_lowest_form_eV": {"r²SCAN": 3.03}}, {"form": "H", "antisites": ["Al on Sc, 4.1 Å from the empty site", "Sc on Al, 2.9 Å from the empty site"], "element_of_the_empty_site": "Sc", "emptiest_Sc_site_before_it_was_emptied": {"neighbours_A": {"Al": [2.89, 2.89, 2.89, 2.89, 2.89, 2.89, 2.89, 2.89, 2.89, 2.89, 2.89, 2.89]}, "next_atom_beyond_those_A": 4.09, "Voronoi_volume_A3": 17.1}, "nearest_atom_to_that_site_now_A": 2.55, "over_the_lowest_form_eV": {"r²SCAN": 3.15}}, {"form": "I", "antisites": ["Al on Sc, 2.9 Å from the empty site", "Al on Sc, 2.9 Å from the empty site", "Sc on Al, 4.1 Å from the empty site"], "element_of_the_empty_site": "Al", "emptiest_Al_site_before_it_was_emptied": {"neighbours_A": {"Al": [2.89, 2.89, 2.89, 2.89, 2.89, 2.89, 2.89, 2.89], "Sc": [2.89, 2.89, 2.89, 2.89]}, "next_atom_beyond_those_A": 4.09, "Voronoi_volume_A3": 17.1}, "nearest_atom_to_that_site_now_A": 2.54, "over_the_lowest_form_eV": {"r²SCAN": 3.81}}], "main_hops": [{"hop": 1, "between_forms": ["A", "B"], "atoms_that_move_A": [["Al", 2.56]], "Al_at_the_top": {"neighbours_A": {"Al": [2.62, 2.62, 2.62, 2.62, 2.92, 2.92]}, "next_atom_beyond_those_A": 3.34, "Voronoi_volume_A3": 20.1, "Bader_charge_e": -0.15}, "top_over_its_two_ends_eV": {"r²SCAN": [1.68, 0.07]}, "top_over_the_lowest_form_eV": {"r²SCAN": 1.68}}, {"hop": 2, "between_forms": ["D", "B"], "atoms_that_move_A": [["Sc", 2.65]], "Sc_at_the_top": {"neighbours_A": {"Al": [2.69, 2.69, 2.72, 2.72, 2.99, 3.11, 3.22], "Sc": [3.3]}, "next_atom_beyond_those_A": 3.64, "Voronoi_volume_A3": 21.7, "Bader_charge_e": 1.27}, "top_over_its_two_ends_eV": {"r²SCAN": [0.47, 1.71]}, "top_over_the_lowest_form_eV": {"r²SCAN": 3.32}}, {"hop": 3, "between_forms": ["I", "D"], "atoms_that_move_A": [["Al", 2.39]], "Al_at_the_top": {"neighbours_A": {"Al": [2.61, 2.62, 2.64, 2.64, 2.93, 3.19], "Sc": [2.89]}, "next_atom_beyond_those_A": 3.32, "Voronoi_volume_A3": 20.2, "Bader_charge_e": -0.12}, "top_over_its_two_ends_eV": {"r²SCAN": [0.07, 1.02]}, "top_over_the_lowest_form_eV": {"r²SCAN": 3.88}}], "lowest_route_in_any_direction": {"hops_in_a_repeat": 6, "repeat_A": 4.09, "highest_hop": 3, "migration_barrier_eV": {"r²SCAN": 3.88, "PBEsol": 3.52, "RPBE": 3.23}}}], "at_the_interface": [{"defect": "the Sc vacancy", "searched": {"PET-MAD": {"starts": 789, "forms": 346, "paths": 731}, "r²SCAN": {"forms": 32, "paths": 19, "further_tops_looked_at": 8}}, "forms": [{"form": "A", "atoms_between_sites": ["Al", "Al", "Al", "Al", "Al", "Al", "Al", "Sc"], "element_of_the_empty_site": "Al", "emptiest_Al_site_before_it_was_emptied": {"height_A": -3.53, "neighbours_A": {"Sc": [2.85, 2.86, 2.86, 2.86], "Al": [2.87, 2.89, 2.89, 2.9, 2.91, 2.94, 2.94, 2.99]}, "next_atom_beyond_those_A": 4.06, "Voronoi_volume_A3": 17.1}, "nearest_atom_to_that_site_now_A": 2.56, "host_atoms_well_off_their_sites": 6, "over_the_lowest_form_eV": {"r²SCAN": 0.0}}, {"form": "B", "atoms_between_sites": ["Al", "Al", "Al", "Al", "Al", "Al", "Al", "Sc"], "element_of_the_empty_site": "Al", "emptiest_Al_site_before_it_was_emptied": {"height_A": -3.53, "neighbours_A": {"Sc": [2.85, 2.86, 2.86, 2.86], "Al": [2.87, 2.89, 2.89, 2.9, 2.91, 2.94, 2.94, 2.99]}, "next_atom_beyond_those_A": 4.06, "Voronoi_volume_A3": 17.1}, "nearest_atom_to_that_site_now_A": 2.66, "host_atoms_well_off_their_sites": 6, "over_the_lowest_form_eV": {"r²SCAN": 0.02}}, {"form": "C", "emptiest_Sc_site_before_it_was_emptied": {"height_A": -1.16, "neighbours_A": {"Ru": [2.45], "Al": [2.88, 2.88, 2.88, 2.92, 2.92, 2.92, 2.93, 2.93, 2.93]}, "next_atom_beyond_those_A": 3.55, "Voronoi_volume_A3": 17.4}, "nearest_atom_to_that_site_now_A": 2.23, "over_the_lowest_form_eV": {"r²SCAN": 0.05}}, {"form": "D", "emptiest_Sc_site_before_it_was_emptied": {"height_A": -1.24, "neighbours_A": {"Ru": [2.78, 2.78, 2.78], "Al": [2.85, 2.85, 2.85, 2.89, 2.89, 2.89, 2.91, 2.91, 2.91]}, "next_atom_beyond_those_A": 4.01, "Voronoi_volume_A3": 16.6}, "nearest_atom_to_that_site_now_A": 1.61, "host_atoms_well_off_their_sites": 4, "over_the_lowest_form_eV": {"r²SCAN": 0.1}}, {"form": "E", "emptiest_Sc_site_before_it_was_emptied": {"height_A": -1.24, "neighbours_A": {"Ru": [2.78, 2.78, 2.78], "Al": [2.85, 2.85, 2.85, 2.89, 2.89, 2.89, 2.91, 2.91, 2.91]}, "next_atom_beyond_those_A": 4.01, "Voronoi_volume_A3": 16.6}, "nearest_atom_to_that_site_now_A": 1.61, "host_atoms_well_off_their_sites": 5, "over_the_lowest_form_eV": {"r²SCAN": 0.15}}, {"form": "F", "emptiest_Sc_site_before_it_was_emptied": {"height_A": -1.16, "neighbours_A": {"Ru": [2.45], "Al": [2.88, 2.88, 2.88, 2.92, 2.92, 2.92, 2.93, 2.93, 2.93]}, "next_atom_beyond_those_A": 3.55, "Voronoi_volume_A3": 17.4}, "nearest_atom_to_that_site_now_A": 1.64, "host_atoms_well_off_their_sites": 5, "over_the_lowest_form_eV": {"r²SCAN": 0.2}}, {"form": "G", "emptiest_Sc_site_before_it_was_emptied": {"height_A": -1.16, "neighbours_A": {"Ru": [2.45], "Al": [2.88, 2.88, 2.88, 2.92, 2.92, 2.92, 2.93, 2.93, 2.93]}, "next_atom_beyond_those_A": 3.55, "Voronoi_volume_A3": 17.4}, "nearest_atom_to_that_site_now_A": 1.77, "over_the_lowest_form_eV": {"r²SCAN": 0.22}}, {"form": "H", "atoms_between_sites": ["Al", "Al", "Al", "Al", "Al", "Al", "Al", "Sc"], "element_of_the_empty_site": "Al", "emptiest_Al_site_before_it_was_emptied": {"height_A": -3.53, "neighbours_A": {"Sc": [2.85, 2.86, 2.86, 2.86], "Al": [2.87, 2.89, 2.89, 2.9, 2.91, 2.94, 2.94, 2.99]}, "next_atom_beyond_those_A": 4.06, "Voronoi_volume_A3": 17.1}, "nearest_atom_to_that_site_now_A": 2.64, "host_atoms_well_off_their_sites": 6, "over_the_lowest_form_eV": {"r²SCAN": 0.29}}, {"form": "I", "emptiest_Sc_site_before_it_was_emptied": {"height_A": -1.2, "neighbours_A": {"Ru": [2.77, 2.77, 2.77], "Al": [2.85, 2.85, 2.85, 2.88, 2.88, 2.88, 2.89, 2.89, 2.89]}, "next_atom_beyond_those_A": 3.99, "Voronoi_volume_A3": 16.4}, "nearest_atom_to_that_site_now_A": 2.63, "over_the_lowest_form_eV": {"r²SCAN": 0.93}}, {"form": "J", "antisites": ["Al on Sc, 5.8 Å from the empty site"], "atoms_between_sites": ["Al", "Al", "Al", "Al", "Al", "Sc"], "element_of_the_empty_site": "Sc", "emptiest_Sc_site_before_it_was_emptied": {"height_A": -1.24, "neighbours_A": {"Ru": [2.78, 2.78, 2.78], "Al": [2.85, 2.85, 2.85, 2.89, 2.89, 2.89, 2.91, 2.91, 2.91]}, "next_atom_beyond_those_A": 4.01, "Voronoi_volume_A3": 16.6}, "nearest_atom_to_that_site_now_A": 1.69, "host_atoms_well_off_their_sites": 3, "over_the_lowest_form_eV": {"r²SCAN": 0.98}}, {"form": "K", "antisites": ["Al on Sc, 2.9 Å from the empty site"], "atoms_between_sites": ["Al", "Sc"], "element_of_the_empty_site": "Al", "emptiest_Al_site_before_it_was_emptied": {"height_A": -1.03, "neighbours_A": {"Ru": [2.53, 2.53, 3.16, 3.23], "Al": [2.64, 2.66, 2.99, 2.99, 3.11, 3.12], "Sc": [2.88, 2.91, 2.99]}, "next_atom_beyond_those_A": 4.14, "Voronoi_volume_A3": 16.2}, "nearest_atom_to_that_site_now_A": 2.23, "over_the_lowest_form_eV": {"r²SCAN": 1.31}}, {"form": "L", "emptiest_Sc_site_before_it_was_emptied": {"height_A": -1.2, "neighbours_A": {"Ru": [2.77, 2.77, 2.77], "Al": [2.85, 2.85, 2.85, 2.88, 2.88, 2.88, 2.89, 2.89, 2.89]}, "next_atom_beyond_those_A": 3.99, "Voronoi_volume_A3": 16.4}, "nearest_atom_to_that_site_now_A": 2.64, "host_atoms_well_off_their_sites": 3, "over_the_lowest_form_eV": {"r²SCAN": 1.62}}], "main_hops": [{"hop": 1, "between_forms": ["K", "I"], "atoms_that_move_A": [["Al", 2.92], ["Al", 0.85]], "Al_at_the_top": {"height_A": -0.94, "neighbours_A": {"Ru": [2.38, 2.66, 2.9], "Al": [2.63, 2.65, 2.73, 2.87]}, "next_atom_beyond_those_A": 3.27, "Voronoi_volume_A3": 18.4}, "top_over_its_two_ends_eV": {"r²SCAN": [0.21, 0.6]}, "top_over_the_lowest_form_eV": {"r²SCAN": 1.53}}, {"hop": 2, "between_forms": ["L", "J"], "atoms_that_move_A": [["Al", 2.73], ["Al", 2.6], ["Sc", 1.1]], "Al_at_the_top": {"height_A": -1.02, "neighbours_A": {"Ru": [2.46, 2.6], "Al": [2.51, 2.59, 2.84], "Sc": [2.73, 2.93]}, "next_atom_beyond_those_A": 3.15, "Voronoi_volume_A3": 17.7}, "top_over_its_two_ends_eV": {"r²SCAN": [0.29, 0.93]}, "top_over_the_lowest_form_eV": {"r²SCAN": 1.92}}, {"hop": 3, "between_forms": ["K", "J"], "atoms_that_move_A": [["Sc", 2.76], ["Al", 1.93], ["Al", 1.73], ["Al", 0.88]], "Sc_at_the_top": {"height_A": -0.98, "neighbours_A": {"Ru": [2.53, 2.62, 2.87], "Al": [2.76, 2.77, 2.92, 2.94, 3.14, 3.16], "Sc": [3.05]}, "next_atom_beyond_those_A": 3.38, "Voronoi_volume_A3": 18.6, "Bader_charge_e": 1.38}, "top_over_its_two_ends_eV": {"r²SCAN": [0.74, 1.07]}, "top_over_the_lowest_form_eV": {"r²SCAN": 2.06}}], "lowest_route_along_[10-1]": {"hops_in_a_repeat": 9, "repeat_A": {"[10-1]": 8.67, "[-12-1]": 5.0}, "highest_hop": 3, "migration_barrier_eV": {"r²SCAN": 2.06, "PBEsol": 1.89, "RPBE": 1.89}}, "lowest_route_along_[-12-1]": {"hops_in_a_repeat": 9, "repeat_A": {"[10-1]": 8.67, "[-12-1]": 5.0}, "highest_hop": 3, "migration_barrier_eV": {"r²SCAN": 2.06, "PBEsol": 1.89, "RPBE": 1.89}}}], "result": {"in the perfect crystal": {"migration_barrier_eV": {"r²SCAN": 3.88, "PBEsol": 3.52, "RPBE": 3.23}}, "along [10-1]": {"migration_barrier_eV": {"r²SCAN": 2.06, "PBEsol": 1.89, "RPBE": 1.89}}, "along [-12-1]": {"migration_barrier_eV": {"r²SCAN": 2.06, "PBEsol": 1.89, "RPBE": 1.89}}, "segregation_energy_eV_negative_if_bound": {"r²SCAN": -0.8, "PBEsol": -0.67, "RPBE": -0.74}, "easiest_top_over_the_lowest_state_in_the_perfect_crystal_eV": {"r²SCAN": 1.26, "PBEsol": 1.22, "RPBE": 1.15}, "easiest_direction_less_the_perfect_crystal_eV": {"r²SCAN": -1.82, "PBEsol": -1.64, "RPBE": -1.34}, "agreement": "The methods agree on the sign. In r²SCAN, PBEsol and RPBE the migration barrier is lower along the interface. They span 0.48 eV, or 26% of the largest.", "with_the_segregation_energy_counted": {"about": "That difference plus the segregation energy is the change in the activation energy of the flux that this defect carries, while it's dilute and in equilibrium with the perfect crystal. A strongly bound one soon fills its sites, and then gains less. Another defect may carry more.", "easiest_direction_less_the_perfect_crystal_eV": {"r²SCAN": -2.62, "PBEsol": -2.3, "RPBE": -2.08}, "agreement": "The methods agree on the sign. In r²SCAN, PBEsol and RPBE that flux has a lower activation energy along the interface. They span 0.54 eV, or 21% of the largest."}, "log10_rates": {"about": "The common logarithm of (kT/h) exp(−E/kT), per second, with that migration barrier as E. The prefactor is assumed, and entropies and correlation are left out, so it may be off by a few powers of ten. It's for a defect that is already there.", "at_100_C": {"easiest direction": {"r²SCAN": -14.9, "PBEsol": -12.6, "RPBE": -12.6, "spread": 2.3}, "perfect crystal": {"r²SCAN": -39.5, "PBEsol": -34.7, "RPBE": -30.7, "spread": 8.8}}, "at_400_C": {"easiest direction": {"r²SCAN": -2.3, "PBEsol": -1.0, "RPBE": -1.0, "spread": 1.3}, "perfect crystal": {"r²SCAN": -15.9, "PBEsol": -13.2, "RPBE": -11.0, "spread": 4.9}}}}, "structures": {"of": "the Sc vacancy, at the interface, relaxed in r²SCAN", "cell_A": [[8.6688, 5.0049, 0.0], [-8.6688, 5.0049, 0.0], [0.0, 0.0, 22.5399]], "interface_at_z_A": 11.27, "symbols": "Al Al Al Al Al Al Al Al Al Ru Ru Ru Ru Ru Ru Ru Ru Ru Ru Ru Ru Ru Sc Sc Sc Al Al Al Al Al Al Al Al Al Al Al Al Al Al Al Al Al Al Al Al Al Al Al Al Al Al Al Al Al Al Al Al Al Al Al Al Al Al Al Al Al Al Al Al Al Ru Ru Ru Ru Ru Ru Ru Ru Ru Ru Ru Ru Ru Ru Ru Ru Ru Ru Ru Ru Ru Ru Ru Ru Ru Ru Ru Ru Ru Ru Ru Ru Ru Ru Ru Ru Ru Ru Ru Sc Sc Sc Sc Sc Sc Sc Sc Sc Sc Sc Sc Sc Sc", "lowest_form_A": [[0.63, 2.82, 20.7], [1.9, 0.29, 20.7], [6.41, -2.28, 20.7], [6.25, 2.61, 20.84], [7.94, 0.26, 20.84], [3.46, 2.65, 20.7], [3.43, 7.84, 20.7], [4.82, 5.2, 20.7], [0.46, 7.9, 20.84], [0.11, 9.89, 18.63], [6.02, 5.8, 18.59], [6.72, 3.17, 18.53], [3.34, 6.51, 18.59], [3.98, 3.91, 18.59], [4.71, 1.31, 18.63], [0.72, 7.21, 18.53], [1.17, 4.57, 18.63], [2.0, 1.92, 18.66], [2.73, -0.8, 18.59], [7.22, 0.38, 18.53], [7.95, -2.36, 18.59], [5.3, -1.54, 18.59], [7.65, 5.26, 20.9], [4.94, 0.14, 20.9], [2.06, 5.36, 20.9], [3.4, 1.04, 0.66], [4.86, -1.48, 0.68], [0.52, 1.05, 0.66], [0.52, 6.07, 0.69], [1.97, 3.54, 0.66], [6.32, 1.03, 0.7], [6.28, 6.05, 0.69], [7.73, 3.54, 0.69], [3.43, 6.06, 0.7], [6.29, -0.66, 3.08], [7.72, -3.16, 3.07], [3.39, -0.66, 3.05], [3.4, 4.34, 3.07], [4.84, 1.84, 3.05], [0.5, 4.35, 3.06], [0.5, 9.36, 3.06], [1.95, 6.86, 3.06], [6.27, 4.34, 3.08], [0.43, 2.67, 5.45], [1.9, 0.14, 5.43], [6.24, -2.34, 5.5], [6.28, 2.64, 5.41], [7.68, 0.18, 5.45], [3.38, 2.63, 5.42], [3.35, 7.64, 5.42], [4.84, 5.13, 5.5], [0.49, 7.67, 5.41], [3.33, 0.81, 7.83], [4.71, -1.69, 7.8], [0.4, 1.03, 7.84], [0.41, 5.99, 7.88], [1.92, 3.48, 7.76], [6.61, 3.2, 10.35], [7.75, 3.54, 7.91], [7.36, 0.43, 10.26], [3.44, 5.82, 7.79], [5.5, -1.52, 10.32], [7.99, -2.37, 10.44], [2.76, -0.74, 10.32], [4.03, 4.03, 10.33], [4.74, 1.24, 10.26], [1.28, 4.65, 10.29], [0.03, 9.95, 10.35], [0.72, 7.36, 10.31], [3.4, 6.67, 10.32], [7.53, -3.87, 12.35], [4.95, 6.93, 12.31], [5.57, 4.31, 12.37], [2.25, 7.73, 12.36], [2.88, 5.04, 12.32], [3.58, 2.35, 12.35], [8.24, 3.48, 12.35], [0.23, 5.8, 12.32], [0.91, 3.1, 12.36], [1.59, 0.41, 12.35], [6.24, 1.58, 12.32], [6.92, -1.11, 12.4], [4.27, -0.34, 12.31], [0.03, 0.01, 14.44], [6.02, 5.8, 14.47], [6.67, 3.11, 14.43], [3.35, 6.56, 14.44], [4.0, 3.88, 14.43], [4.67, 1.2, 14.43], [0.69, 7.32, 14.44], [1.33, 4.62, 14.44], [2.02, 1.94, 14.44], [2.7, -0.75, 14.44], [7.33, 0.41, 14.44], [8.01, -2.33, 14.44], [5.33, -1.53, 14.43], [7.6, -3.87, 16.52], [4.89, 6.94, 16.5], [5.55, 4.26, 16.51], [2.25, 7.7, 16.51], [2.85, 5.0, 16.51], [3.55, 2.34, 16.52], [8.26, 3.46, 16.48], [0.2, 5.76, 16.48], [0.88, 3.06, 16.52], [1.59, 0.4, 16.52], [6.21, 1.59, 16.49], [6.88, -1.16, 16.51], [4.24, -0.33, 16.51], [1.98, 8.57, 0.66], [7.76, -1.48, 0.68], [4.84, 3.54, 0.67], [4.84, 6.85, 3.08], [1.94, 1.85, 3.05], [7.73, 1.85, 3.05], [7.7, 5.16, 5.48], [4.8, 0.14, 5.46], [1.91, 5.15, 5.45], [1.89, 8.4, 7.76], [7.6, -1.41, 7.84], [4.86, 3.19, 7.78], [6.13, 5.85, 9.13], [2.04, 1.95, 10.08]], "top_of_the_easiest_route_A": [[0.63, 2.82, 20.7], [1.9, 0.29, 20.7], [6.41, -2.28, 20.7], [6.25, 2.61, 20.84], [7.94, 0.26, 20.84], [3.46, 2.65, 20.7], [3.43, 7.84, 20.7], [4.82, 5.2, 20.7], [0.46, 7.9, 20.84], [0.11, 9.89, 18.63], [6.02, 5.8, 18.59], [6.72, 3.17, 18.53], [3.34, 6.51, 18.59], [3.98, 3.91, 18.59], [4.71, 1.31, 18.63], [0.72, 7.21, 18.53], [1.17, 4.57, 18.63], [2.0, 1.92, 18.66], [2.73, -0.8, 18.59], [7.22, 0.38, 18.53], [7.95, -2.36, 18.59], [5.3, -1.54, 18.59], [7.65, 5.26, 20.9], [4.94, 0.14, 20.9], [2.06, 5.36, 20.9], [3.49, 1.09, 0.66], [4.95, -1.44, 0.67], [0.61, 1.09, 0.64], [0.61, 6.12, 0.69], [2.06, 3.59, 0.66], [6.41, 1.08, 0.68], [6.37, 6.1, 0.68], [7.82, 3.58, 0.68], [3.51, 6.11, 0.67], [6.45, -0.59, 3.05], [7.88, -3.08, 3.03], [3.54, -0.58, 3.03], [3.54, 4.42, 3.05], [4.98, 1.92, 3.03], [0.66, 4.43, 3.05], [0.65, 9.43, 3.03], [2.1, 6.93, 3.05], [6.42, 4.42, 3.04], [0.7, 2.76, 5.44], [2.13, 0.26, 5.42], [6.49, -2.24, 5.39], [6.47, 2.76, 5.4], [7.92, 0.26, 5.43], [3.58, 2.76, 5.42], [3.61, 7.75, 5.39], [5.03, 5.26, 5.39], [0.69, 7.76, 5.4], [3.58, 1.07, 7.84], [5.07, -1.38, 7.73], [0.74, 1.05, 7.88], [0.7, 6.13, 8.01], [2.2, 3.57, 7.89], [6.48, 1.11, 7.83], [6.56, 6.1, 7.71], [7.95, 3.56, 7.78], [3.7, 6.05, 7.83], [7.07, 0.08, 10.31], [8.21, -2.82, 10.27], [3.45, -0.72, 10.15], [3.87, 4.22, 10.27], [4.94, 1.75, 10.22], [1.03, 4.45, 10.3], [2.17, 1.79, 10.27], [2.49, 6.68, 10.23], [6.62, 4.18, 10.22], [7.46, -3.95, 12.3], [4.76, 6.94, 12.45], [5.46, 4.27, 12.39], [2.17, 7.76, 12.41], [2.76, 5.06, 12.31], [3.53, 2.34, 12.31], [8.05, 3.44, 12.37], [0.14, 5.81, 12.28], [0.85, 3.02, 12.34], [1.6, 0.38, 12.33], [6.22, 1.53, 12.34], [6.83, -1.27, 12.37], [4.27, -0.37, 12.39], [0.0, -0.01, 14.42], [5.96, 5.77, 14.46], [6.62, 3.09, 14.45], [3.27, 6.52, 14.49], [3.91, 3.86, 14.44], [4.63, 1.19, 14.44], [0.62, 7.3, 14.43], [1.25, 4.61, 14.41], [1.98, 1.92, 14.46], [2.68, -0.74, 14.45], [7.3, 0.35, 14.41], [7.98, -2.37, 14.42], [5.31, -1.54, 14.47], [7.58, -3.89, 16.51], [4.86, 6.92, 16.51], [5.51, 4.25, 16.52], [2.21, 7.71, 16.51], [2.8, 4.98, 16.52], [3.52, 2.33, 16.52], [8.23, 3.46, 16.48], [0.17, 5.74, 16.48], [0.85, 3.06, 16.52], [1.56, 0.39, 16.52], [6.2, 1.56, 16.48], [6.87, -1.18, 16.51], [4.22, -0.33, 16.53], [2.07, 8.61, 0.66], [7.85, -1.43, 0.66], [4.92, 3.59, 0.66], [4.99, 6.92, 3.02], [2.09, 1.92, 3.05], [7.87, 1.92, 3.05], [7.92, 5.26, 5.39], [5.02, 0.26, 5.41], [2.14, 5.26, 5.48], [2.22, 8.51, 7.7], [7.93, -1.38, 7.78], [5.08, 3.6, 7.72], [5.45, 7.05, 10.11], [9.37, 4.02, 10.29]]}, "run_times": ["search for forms and paths on the learned potential PET-MAD, 2 runs (123 atoms): 2,067 to 8,261 s each on 16 vCPUs (AMD EPYC).", "r²SCAN relaxations of forms, paths and saddles in the DFT code, 66 runs (107 to 123 atoms): 135 to 6,626 s each on 8 vCPUs (AMD EPYC, Intel Xeon).", "search for forms and paths on the learned potential PET-MAD, 14 runs (107 to 123 atoms): 4 to 816 s each on 8 vCPUs (AMD EPYC, Intel Xeon).", "r²SCAN single point, with a search for lower electronic states, in the DFT code, 8 runs (123 atoms): 359 to 908 s each on 16 vCPUs (AMD EPYC, Intel Xeon).", "r²SCAN single point, with a search for lower electronic states, in the DFT code, 7 runs (123 atoms): 32 to 39 s each on one H100.", "PBEsol stresses of the perfect crystal, for its lattice, in the DFT code (4 atoms): 5 s on 16 vCPUs (AMD EPYC).", "PBEsol single point, with a search for lower electronic states, in the DFT code, 2 runs (123 atoms): 158 to 212 s each on 16 vCPUs (AMD EPYC, Intel Xeon).", "PBEsol single point, with a search for lower electronic states, in the DFT code (123 atoms): 18 s on one H100.", "RPBE stresses of the perfect crystal, for its lattice, in the DFT code (4 atoms): 5 s on 16 vCPUs (AMD EPYC).", "RPBE single point, with a search for lower electronic states, in the DFT code, 2 runs (123 atoms): 306 to 344 s each on 16 vCPUs (AMD EPYC 9755, Intel Xeon).", "RPBE single point, with a search for lower electronic states, in the DFT code (123 atoms): 16 s on one H100.", "r²SCAN single point, with a search for lower electronic states, in the DFT code (124 atoms): 32 s on one H200.", "PBEsol single point, with a search for lower electronic states, in the DFT code (124 atoms): 15 s on one H200.", "RPBE single point, with a search for lower electronic states, in the DFT code (124 atoms): 21 s on one H200.", "r²SCAN single point, with a search for lower electronic states, in the DFT code, 13 runs (107 to 108 atoms): 331 to 603 s each on 8 vCPUs (AMD EPYC, Intel Xeon).", "PBEsol single point, with a search for lower electronic states, in the DFT code, 3 runs (107 to 108 atoms): 106 to 116 s each on 8 vCPUs (AMD EPYC).", "RPBE single point, with a search for lower electronic states, in the DFT code, 3 runs (107 to 108 atoms): 105 to 210 s each on 8 vCPUs (AMD EPYC)."]}